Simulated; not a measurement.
{"material": "Fm-3m CoSi₂(110) on Cmc2₁ Bi₂SiO₅(100)", "family": "metals on semiconductors and insulators", "design": {"substrate": "Bi2SiO5", "film": "CoSi2", "fit": 1}, "method": "One abrupt interface between two stoichiometric slabs in vacuum, at 0 K, with the film strained to the substrate. Indices are on the axes of each space group's standard setting. Each crystal was relaxed beforehand in r²SCAN+rVV10 in VASP. The learned potential PET-MAD ranked its faces and endings, and with D3 chose the arrangement, and but for magnetic metals and some other magnets set the film's thinning and inner displacements and each slab's far face, which DFT holds as they are. r²SCAN+rVV10 in our DFT code (PAW, 480 eV, dipole correction) relaxed up to 6 Å on each side of the interface, and the same atoms of each slab alone, for up to three pairs of endings. The values are those of the pair with the highest work of separation less the cost of its two cuts, which is the potential's less what the bare slabs gain in DFT. Band edges are those of the unstrained bulk crystals in HSE06, plus any spin–orbit shift, lined up by the atoms' potentials in each slab's middle, and followed to the interface along any field there. The spin–orbit shifts of Bi₂SiO₅ are HSE06's own, on that build. They're how far the whole zone's edges move, against the mean potential, when the coupling is turned on.", "check_against_measurements": {"summary": "The barriers were compared with published measurements on 249 pairs, whatever face was measured and with a pair's two barriers related by its measured gap, and were 0.45 eV off for electrons and 0.53 for holes (root mean square), with the largest misses on wide gaps. Their differences between two substrates under one metal beat predicting none, though for electrons only narrowly without the gaps of over 5 eV, but those between two metals on one substrate didn't: they were 0.44 eV off against 0.38, though 70% of those measured at 0.2 eV or more had the right sign. The works were compared with those of 62 pairs, mostly from liquid drops on ceramics or glass and then raised by 28% (the median by which the solid metals' calculated surface energies exceed their liquids' measured surface tensions), and were 0.76 J/m² too high on average, most of all on nitrides, SiC and diamond, and their differences were worse than predicting none (1.04 against 0.54 J/m²). The dipole is unchecked. Where two metals' barriers were calculated to differ by 0.65 eV or more, the measured difference was typically a third of that, so a ranking of metals is the calculation's, and may not hold in real contacts. The 25 electron barriers that were calculated at 0.6 eV or less, with 1.5 eV or more for holes, were 0.5 eV too low on average. About a fifth of the library was added after this comparison: most of its magnets, ordered alloys and semimetals, every crystal of over 24 atoms, and those with Pr, Nd or a noble gas. Eleven electron barriers with those metals, seven of them Cr's, were then 0.77 eV off, or 0.43 without Cr on BN, which was 2.2 eV too low. Three more were stopped unfinished.", "properties": {"electron barrier": {"bar": "missed, with an error in a change of substrate of 0.63 eV, against a bar of 0.40 and 1.31 for predicting no change", "least_change_taken_as_resolved": "0.65 eV"}, "hole barrier": {"bar": "missed, with an error in a change of substrate of 0.80 eV, against a bar of 0.40 and 1.71 for predicting no change", "least_change_taken_as_resolved": "0.8 eV"}}, "failed": {"a barrier's change between two metals on one substrate": "an error of 0.44 eV, against a bar of 0.40 and 0.38 for predicting no change", "work of separation": "an error in a change of 1.04 J/m², against a bar of 0.45 and 0.54 for predicting no change"}}, "known_limit": "Against measurements of liquid metals on crystals with a gap, this method's works of separation did worse than predicting no change. They are those of ideal, clean faces, and can be many times the measured ones, above all on diamond, SiC and nitrides. Our DFT code often warns that a k-mesh, which is shifted off Γ, lacks the crystal's symmetry. For 107 bulk crystals with that warning, the HSE06 gaps were within 0.1 eV of VASP's. Its effect on the slabs is untested.", "warnings": ["Nothing tests how far the two crystals would react in time, or whether this interface could be grown. Other faces, endings or oxygen contents can give very different values."], "caution": "Some of these results are doubtful; see the notes after them.", "substrate": {"formula": "Bi2SiO5", "space_group": "Cmc2_1", "lattice_lengths_A": [15.134, 5.467, 5.31], "face": "(100)", "cells_in_the_ending": 1, "outer_planes_before_relaxing": "O₂, Bi₂ at 1.3 Å, O₂ at 2.4 Å (the cut goes through a plane of O₄, and leaves it partly filled, with O₂)", "on_the_relaxed_bare_face": "each element's outermost atom lies at a depth of 0.0 Å for O, 1.0 Å for Bi and 3.5 Å for Si", "hse06_gap_eV": 3.65, "r2scan_rvv10_gap_without_spin_orbit_coupling_eV": 3.26, "spin_orbit_coupling_included": true, "bare_ionisation_energy_eV": null, "bare_electron_affinity_eV": null}, "film": {"formula": "CoSi2", "space_group": "Fm-3m", "lattice_lengths_A": [5.308, 5.308, 5.308], "face": "(110)", "cells_in_the_ending": 1, "outer_planes_before_relaxing": "CoSi₂, CoSi₂ at 1.9 Å", "on_the_relaxed_bare_face": "each element's outermost atom lies at a depth of 0.0 Å for Co and 0.1 Å for Si", "note": "The lattice lengths are the unstrained crystal's, and the bare levels the strained film's.", "bare_work_function_eV": 5.05}, "fit": "3 cells of CoSi₂(110) on 2 of Bi₂SiO₅(100), with [001] along [001], in 58.1 Å² and 159 atoms; the film is strained by +0.0% and −2.9% in the plane and +1.1% along its normal", "values": {"electron_barrier_eV": 1.09, "hole_barrier_eV": 2.55, "work_of_separation_J_per_m2": null, "shortest_distance_across_A": 1.65, "interface_dipole_eV": null}, "standard_errors": {}, "definitions": {"electron_barrier_eV": "The substrate's conduction edge less the Fermi level.", "hole_barrier_eV": "The Fermi level less the substrate's valence edge.", "work_of_separation_J_per_m2": "The energy to part the interface into two relaxed slabs, with the film still strained.", "shortest_distance_across_A": "The shortest distance between an atom of the substrate and one of the film.", "interface_dipole_eV": "How far joining raises the film's levels against the substrate's, from where a common vacuum level puts them."}, "search": ["Bi₂SiO₅ ends, before relaxing and in one cell of its face, in O₂, Bi₂ at 1.3 Å, O₂ at 2.4 Å (the cut goes through a plane of O₄, and leaves it partly filled, with O₂)", "CoSi₂ ends, before relaxing and in one cell of its face, in CoSi₂, CoSi₂ at 1.9 Å"], "other_endings": [], "bonding": "shortest distance across 1.65 Å (Si–O, the film's atom first); contacts within 1.17 times their covalent radii and 0.7 Å of both atoms' shortest: Si–O 6.9 per nm² at 1.65–1.71 Å, Co–O 5.2 per nm² at 2.04–2.11 Å, Co–Bi 1.7 per nm² at 2.55 Å, Si–Bi 3.4 per nm² at 2.68–2.90 Å", "structure": {"cell_A": [[5.31, 0.0, 0.0], [0.0, 10.934, 0.0], [0.0, 0.0, 50.4]], "symbols": "O O Bi Bi O O Si Si O O O O Bi Bi O O O O Bi Bi O O Si Si O O O O Bi Bi O O O O Bi Bi O O Si Si O O O O Bi Bi O O O O Bi Bi O O Si Si O O O O Bi Bi O O O O Bi Bi O O Si Si O O O O Bi Bi O O O O Bi Bi O O Si Si O O O O Bi Bi O O Co Si Si Co Si Si Co Si Si Co Si Si Co Si Si Co Si Si Co Si Si Co Si Si Co Si Si Co Si Si Co Si Si Co Si Si Co Si Si Co Si Si Co Si Si Co Si Si Co Si Si Co Si Si Co Si Si Co Si Si Co Si Si", "substrate_atoms": 96, "positions_from_the_learned_potential_A": [[1.68, 4.93, 7.47], [4.33, 0.54, 7.47], [5.23, 4.47, 8.46], [2.58, 1.0, 8.46], [3.15, 4.85, 9.9], [0.5, 0.62, 9.89], [0.27, 1.76, 11.01], [2.92, 3.71, 11.01], [4.14, 2.57, 10.8], [1.48, 2.9, 10.8], [0.34, 1.19, 12.52], [2.99, 4.29, 12.52], [2.68, 1.21, 13.53], [0.02, 4.26, 13.53], [4.11, 0.05, 14.81], [1.45, 5.41, 14.81], [1.45, 2.68, 14.83], [4.11, 2.79, 14.83], [0.02, 1.52, 16.11], [2.68, 3.94, 16.11], [3.05, 1.78, 17.21], [0.39, 3.68, 17.21], [0.28, 4.49, 18.6], [2.94, 0.98, 18.6], [4.18, 5.34, 18.6], [1.52, 0.13, 18.6], [0.39, 3.68, 19.99], [3.05, 1.78, 19.99], [2.68, 3.94, 21.1], [0.02, 1.52, 21.1], [4.11, 2.79, 22.38], [1.45, 2.68, 22.38], [1.45, 5.41, 22.39], [4.11, 0.05, 22.39], [0.02, 4.26, 23.68], [2.68, 1.21, 23.68], [2.97, 4.51, 24.79], [0.34, 1.0, 24.79], [0.24, 1.8, 26.18], [2.9, 3.76, 26.22], [4.21, 2.75, 26.23], [1.56, 2.79, 26.28], [0.15, 0.88, 27.52], [2.94, 4.68, 27.54], [2.24, 1.32, 29.42], [0.29, 3.69, 29.28], [4.13, 10.17, 30.22], [1.73, 5.29, 29.99], [1.68, 10.39, 7.47], [4.33, 6.01, 7.47], [5.23, 9.94, 8.46], [2.58, 6.46, 8.46], [3.15, 10.32, 9.9], [0.5, 6.09, 9.89], [0.27, 7.23, 11.01], [2.92, 9.18, 11.01], [4.14, 8.04, 10.8], [1.48, 8.37, 10.8], [0.34, 6.65, 12.52], [2.99, 9.76, 12.52], [2.68, 6.68, 13.53], [0.02, 9.72, 13.53], [4.11, 5.52, 14.81], [1.45, 10.88, 14.81], [1.45, 8.15, 14.83], [4.11, 8.25, 14.83], [0.02, 6.99, 16.11], [2.68, 9.41, 16.11], [3.05, 7.25, 17.21], [0.39, 9.15, 17.21], [0.28, 9.95, 18.6], [2.94, 6.45, 18.6], [4.18, 10.8, 18.6], [1.52, 5.6, 18.6], [0.39, 9.15, 19.99], [3.05, 7.25, 19.99], [2.68, 9.41, 21.1], [0.02, 6.99, 21.1], [4.11, 8.25, 22.38], [1.45, 8.15, 22.38], [1.45, 10.88, 22.39], [4.11, 5.52, 22.39], [0.02, 9.72, 23.68], [2.68, 6.68, 23.68], [3.1, 9.96, 24.8], [0.49, 6.4, 24.83], [0.32, 7.21, 26.19], [2.98, 9.12, 26.15], [4.13, 7.92, 26.13], [1.47, 8.45, 26.19], [0.5, 6.51, 27.62], [3.23, 9.86, 27.56], [2.59, 6.59, 28.52], [5.26, 9.86, 28.37], [4.08, 6.56, 30.32], [1.41, 8.28, 30.2], [0.07, 3.81, 42.93], [1.43, 5.64, 42.86], [4.01, 5.64, 42.87], [2.72, 5.63, 40.98], [4.1, 3.81, 41.05], [1.36, 3.81, 41.05], [0.07, 3.81, 39.15], [1.43, 5.63, 39.11], [4.03, 5.63, 39.11], [2.73, 5.64, 37.24], [4.09, 3.81, 37.24], [1.37, 3.81, 37.24], [0.07, 3.84, 35.41], [1.43, 5.66, 35.35], [4.01, 5.66, 35.35], [2.71, 5.64, 33.4], [4.01, 3.78, 33.62], [1.37, 3.82, 33.56], [5.25, 3.76, 31.8], [1.32, 5.51, 31.63], [4.11, 5.61, 31.67], [0.07, 7.46, 42.93], [1.43, 9.28, 42.86], [4.01, 9.28, 42.87], [2.72, 9.28, 40.98], [4.1, 7.46, 41.05], [1.36, 7.46, 41.05], [0.07, 7.46, 39.15], [1.43, 9.28, 39.11], [4.03, 9.28, 39.11], [2.73, 9.28, 37.24], [4.09, 7.46, 37.24], [1.37, 7.46, 37.24], [0.08, 7.47, 35.33], [1.46, 9.27, 35.32], [4.01, 9.27, 35.33], [2.76, 9.3, 33.32], [4.1, 7.42, 33.46], [1.37, 7.48, 33.42], [0.08, 7.48, 31.54], [1.43, 9.26, 31.54], [4.18, 9.31, 31.66], [0.07, 0.17, 42.93], [1.43, 1.99, 42.86], [4.01, 1.99, 42.87], [2.72, 1.99, 40.98], [4.1, 0.17, 41.05], [1.36, 0.17, 41.05], [0.07, 0.17, 39.15], [1.43, 1.99, 39.11], [4.03, 1.99, 39.11], [2.73, 1.99, 37.24], [4.09, 0.17, 37.24], [1.37, 0.17, 37.24], [0.07, 0.14, 35.32], [1.39, 1.98, 35.41], [4.06, 1.98, 35.41], [2.71, 1.95, 33.58], [4.12, 0.19, 33.42], [1.36, 0.16, 33.46], [0.19, 0.21, 31.41], [1.34, 2.05, 31.83], [3.94, 2.0, 31.65]], "relaxed_positions_A": [[1.68, 4.93, 7.47], [4.33, 0.54, 7.47], [5.23, 4.47, 8.46], [2.58, 1.0, 8.46], [3.15, 4.85, 9.9], [0.5, 0.62, 9.89], [0.27, 1.76, 11.01], [2.92, 3.71, 11.01], [4.14, 2.57, 10.8], [1.48, 2.9, 10.8], [0.34, 1.19, 12.52], [2.99, 4.29, 12.52], [2.68, 1.21, 13.53], [0.02, 4.26, 13.53], [4.11, 0.05, 14.81], [1.45, 5.41, 14.81], [1.45, 2.68, 14.83], [4.11, 2.79, 14.83], [0.02, 1.52, 16.11], [2.68, 3.94, 16.11], [3.05, 1.78, 17.21], [0.39, 3.68, 17.21], [0.28, 4.49, 18.6], [2.94, 0.98, 18.6], [4.18, 5.34, 18.6], [1.52, 0.13, 18.6], [0.39, 3.68, 19.99], [3.05, 1.78, 19.99], [2.68, 3.94, 21.1], [0.02, 1.52, 21.1], [4.11, 2.79, 22.38], [1.45, 2.68, 22.38], [1.45, 5.41, 22.39], [4.11, 0.05, 22.39], [0.02, 4.26, 23.68], [2.68, 1.21, 23.68], [3.0, 4.5, 24.8], [0.33, 1.02, 24.74], [0.25, 1.79, 26.16], [2.91, 3.74, 26.22], [4.22, 2.73, 26.25], [1.57, 2.77, 26.25], [0.2, 0.81, 27.45], [2.93, 4.66, 27.55], [2.23, 1.2, 29.4], [0.33, 3.69, 29.25], [4.06, 10.13, 30.2], [1.73, 5.31, 29.96], [1.68, 10.39, 7.47], [4.33, 6.01, 7.47], [5.23, 9.94, 8.46], [2.58, 6.46, 8.46], [3.15, 10.32, 9.9], [0.5, 6.09, 9.89], [0.27, 7.23, 11.01], [2.92, 9.18, 11.01], [4.14, 8.04, 10.8], [1.48, 8.37, 10.8], [0.34, 6.65, 12.52], [2.99, 9.76, 12.52], [2.68, 6.68, 13.53], [0.02, 9.72, 13.53], [4.11, 5.52, 14.81], [1.45, 10.88, 14.81], [1.45, 8.15, 14.83], [4.11, 8.25, 14.83], [0.02, 6.99, 16.11], [2.68, 9.41, 16.11], [3.05, 7.25, 17.21], [0.39, 9.15, 17.21], [0.28, 9.95, 18.6], [2.94, 6.45, 18.6], [4.18, 10.8, 18.6], [1.52, 5.6, 18.6], [0.39, 9.15, 19.99], [3.05, 7.25, 19.99], [2.68, 9.41, 21.1], [0.02, 6.99, 21.1], [4.11, 8.25, 22.38], [1.45, 8.15, 22.38], [1.45, 10.88, 22.39], [4.11, 5.52, 22.39], [0.02, 9.72, 23.68], [2.68, 6.68, 23.68], [3.08, 9.97, 24.78], [0.49, 6.38, 24.82], [0.32, 7.21, 26.17], [2.98, 9.12, 26.13], [4.14, 7.94, 26.08], [1.48, 8.43, 26.16], [0.48, 6.53, 27.62], [3.22, 9.84, 27.55], [2.6, 6.6, 28.5], [5.26, 9.83, 28.4], [4.06, 6.55, 30.28], [1.42, 8.3, 30.18], [0.03, 3.83, 42.93], [1.4, 5.65, 42.87], [3.98, 5.65, 42.87], [2.69, 5.65, 40.98], [4.06, 3.83, 41.05], [1.32, 3.83, 41.06], [0.04, 3.82, 39.16], [1.4, 5.65, 39.11], [4.0, 5.65, 39.12], [2.7, 5.65, 37.25], [4.06, 3.83, 37.25], [1.34, 3.83, 37.25], [0.04, 3.84, 35.41], [1.4, 5.67, 35.34], [3.99, 5.67, 35.34], [2.68, 5.65, 33.37], [4.0, 3.8, 33.59], [1.32, 3.83, 33.55], [5.24, 3.75, 31.77], [1.3, 5.5, 31.6], [4.08, 5.61, 31.63], [0.03, 7.47, 42.93], [1.4, 9.29, 42.87], [3.98, 9.29, 42.87], [2.69, 9.29, 40.98], [4.06, 7.47, 41.05], [1.32, 7.47, 41.06], [0.04, 7.47, 39.16], [1.4, 9.29, 39.11], [4.0, 9.29, 39.12], [2.7, 9.29, 37.25], [4.06, 7.47, 37.25], [1.34, 7.47, 37.25], [0.05, 7.49, 35.33], [1.43, 9.29, 35.31], [3.98, 9.29, 35.32], [2.73, 9.31, 33.32], [4.08, 7.43, 33.44], [1.34, 7.49, 33.42], [0.07, 7.47, 31.55], [1.41, 9.26, 31.53], [4.16, 9.31, 31.66], [0.03, 0.18, 42.93], [1.4, 2.01, 42.87], [3.98, 2.0, 42.87], [2.69, 2.0, 40.98], [4.06, 0.18, 41.05], [1.32, 0.18, 41.06], [0.04, 0.18, 39.16], [1.4, 2.0, 39.11], [4.0, 2.0, 39.12], [2.7, 2.0, 37.25], [4.06, 0.18, 37.25], [1.34, 0.18, 37.25], [0.04, 0.16, 35.32], [1.37, 2.0, 35.4], [4.02, 1.99, 35.4], [2.68, 1.99, 33.55], [4.1, 0.2, 33.41], [1.33, 0.18, 33.43], [0.15, 0.24, 31.38], [1.34, 2.07, 31.77], [3.9, 2.0, 31.63]], "largest_force_eV_per_A": 0.076}, "notes_on_the_results": {"warnings": ["Bi₂SiO₅'s bare levels, and so the dipole, are those of its partly filled plane, and may be far from a real surface's. So may the line-up, where the crystals hardly bond.", "The joined cell has rearranged, moving an atom of O in Bi₂SiO₅ by 2.6 Å, and another search could end elsewhere.", "The crystals have begun to react or mix, and the values include that. These atoms have lost at least half of their shortest bonds to their own crystal, and are bonded to the other: 1 Bi of Bi₂SiO₅ (from O to Co) and 1 O of Bi₂SiO₅ (from Bi to Si).", "The comparison with measurements had no search of the whole zone, and took every spin–orbit shift from r²SCAN, so it doesn't test how the edges of Bi₂SiO₅ are found here."], "why_null": "Values of bare_ionisation_energy_eV, bare_electron_affinity_eV, work_of_separation_J_per_m2 and interface_dipole_eV that aren't known to be sound are left out."}, "run_times": ["structure search with the learned potential PET-MAD and D3 (159 atoms): 545 s on 16 vCPUs (AMD EPYC).", "r²SCAN+rVV10 potentials and edges of a bulk crystal in our DFT code (16 atoms): 6 s on 16 vCPUs (AMD EPYC).", "HSE06 band edges of a bulk crystal in our DFT code (16 atoms): 21 s on 16 vCPUs (AMD EPYC).", "r²SCAN+rVV10 relaxation of a slab in our DFT code, 3 runs (63 to 159 atoms): 34 to 572 s each on 16 vCPUs (AMD EPYC).", "r²SCAN+rVV10 single point of a slab in our DFT code, 3 runs (63 to 159 atoms): 28 to 323 s each on 16 vCPUs (AMD EPYC).", "HSE06 band edges of Bi₂SiO₅, at listed points and over the zone, in our DFT code (16 atoms): 19 s on 16 vCPUs (AMD EPYC).", "HSE06 band edges of Bi₂SiO₅ over the zone, without and with spin–orbit coupling, each started from r²SCAN, in our DFT code (16 atoms): 125 s on 16 vCPUs (Intel Xeon)."]}